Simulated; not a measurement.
{"material": "amorphous Al₅₀Si₂₉Ta₂₁ oxide", "family": "silicate, aluminate and oxynitride glasses", "design": {"Al": 50, "Mg": 0, "Sr": 0, "La": 0, "Y": 0, "Sc": 0, "Ta": 21, "Ti": 0, "nitrogen": 0}, "nominal_atomic_percent": {"Al": 17.51, "Si": 10.16, "Ta": 7.36, "O": 64.97}, "method": "One small cell of this glass, which a learned potential quenched from the melt. r²SCAN in the DFT code relaxed the atoms without spin, in a cell whose volume the potential had set, and HSE06 was run on the result. A gap lies between a cell's highest filled and lowest empty levels at Γ, so tail and defect states count. The formation energy is from the elements' crystals and O₂ and N₂ molecules, with no correction. The quench is many orders of magnitude faster than any real melt's, and the glass has no hydrogen or pores, so a deposited film may be denser or lighter. This composition may crystallise or unmix when it is really melted.", "check_against_measurements": "None of these values has been checked against measurements.", "atoms_in_the_cell": {"Al": 14, "O": 52, "Si": 8, "Ta": 6}, "shows_crystalline_order": false, "formation_energy_ev_per_atom": -2.989, "r2scan_gap_ev": 3.364, "hse06_gap_ev": 4.521, "relaxation": {"converged": true, "steps": 5, "energy_change_ev": -0.112, "largest_force_left_ev_per_angstrom": 0.063}, "structure_from_the_learned_potential": {"cubic_cell_side_angstrom": 10.347, "positions_angstrom": {"Al": [[1.698, 1.681, 9.932], [8.71, 2.258, 2.491], [0.074, 10.197, 3.405], [2.521, 6.456, 10.135], [9.102, 0.235, 10.093], [8.581, 2.49, 7.976], [3.243, 4.187, 5.194], [1.426, 9.243, 0.574], [1.506, 2.735, 2.827], [9.301, 8.178, 1.827], [3.797, 0.432, 7.843], [7.243, 8.998, 3.432], [4.906, 0.426, 4.15], [5.073, 1.802, 9.636]], "O": [[4.794, 1.44, 1.213], [8.235, 2.633, 4.177], [2.84, 6.264, 1.472], [5.148, 1.645, 7.705], [4.527, 9.375, 8.467], [6.434, 0.705, 10.107], [6.925, 2.554, 1.797], [0.565, 8.983, 7.559], [6.995, 8.292, 4.989], [4.052, 7.906, 3.192], [7.398, 7.828, 2.088], [6.238, 0.027, 2.813], [10.255, 5.979, 8.27], [9.574, 5.015, 4.137], [8.905, 9.33, 3.261], [3.512, 5.712, 4.135], [4.605, 9.451, 5.264], [2.051, 4.951, 9.438], [2.167, 8.091, 5.801], [2.247, 1.948, 1.332], [0.052, 1.602, 2.939], [7.25, 2.892, 6.768], [0.594, 0.305, 10.183], [5.636, 3.461, 9.93], [3.021, 9.802, 0.858], [8.792, 0.912, 8.553], [6.262, 7.449, 8.252], [0.577, 9.078, 2.076], [9.685, 3.508, 6.875], [8.35, 3.556, 9.361], [9.763, 6.513, 1.927], [8.825, 3.986, 1.795], [2.468, 0.252, 6.802], [8.574, 7.797, 7.374], [7.186, 5.874, 0.34], [3.804, 6.923, 9.107], [5.555, 8.054, 0.307], [7.526, 5.477, 5.92], [9.118, 8.704, 10.268], [8.377, 0.789, 1.329], [5.7, 1.574, 5.097], [0.818, 2.726, 8.874], [2.526, 3.037, 4.149], [4.728, 3.771, 6.052], [5.033, 6.771, 6.117], [0.928, 4.251, 2.242], [3.438, 0.552, 3.258], [0.599, 10.029, 5.02], [3.316, 1.424, 9.276], [2.098, 4.584, 6.516], [1.27, 7.757, 9.965], [5.402, 6.017, 2.137]], "Si": [[4.98, 7.988, 9.096], [9.932, 5.047, 2.502], [6.518, 0.975, 1.372], [1.431, 9.513, 6.266], [6.339, 6.975, 1.188], [3.875, 6.359, 2.649], [5.657, 2.515, 6.378], [3.394, 0.765, 1.686]], "Ta": [[7.231, 3.988, 0.37], [9.965, 7.816, 8.641], [8.573, 3.979, 5.387], [6.943, 7.186, 6.497], [3.868, 7.773, 5.094], [1.034, 4.403, 8.013]]}}, "structure_relaxed_by_dft": {"cubic_cell_side_angstrom": 10.347, "positions_angstrom": {"Al": [[1.7, 1.685, 9.93], [8.7, 2.261, 2.507], [0.079, 10.203, 3.404], [2.515, 6.472, 10.149], [9.092, 0.239, 10.082], [8.571, 2.478, 7.967], [3.263, 4.181, 5.186], [1.421, 9.237, 0.573], [1.52, 2.738, 2.834], [9.312, 8.181, 1.835], [3.789, 0.429, 7.844], [7.245, 9.001, 3.441], [4.893, 0.418, 4.13], [5.083, 1.8, 9.628]], "O": [[4.805, 1.427, 1.2], [8.232, 2.65, 4.2], [2.829, 6.26, 1.483], [5.146, 1.633, 7.695], [4.531, 9.383, 8.475], [6.476, 0.734, 10.093], [6.918, 2.563, 1.815], [0.54, 9.008, 7.572], [6.992, 8.316, 5.006], [4.015, 7.921, 3.179], [7.4, 7.815, 2.112], [6.242, 0.023, 2.807], [10.274, 6.006, 8.252], [9.599, 4.977, 4.147], [8.905, 9.332, 3.267], [3.516, 5.719, 4.141], [4.57, 9.441, 5.241], [2.067, 4.967, 9.417], [2.161, 8.094, 5.838], [2.245, 1.937, 1.333], [0.045, 1.614, 2.942], [7.249, 2.883, 6.766], [0.589, 0.314, 10.193], [5.654, 3.457, 9.936], [3.02, 9.792, 0.841], [8.805, 0.905, 8.535], [6.237, 7.419, 8.237], [0.578, 9.078, 2.08], [9.686, 3.498, 6.863], [8.358, 3.544, 9.372], [9.774, 6.508, 1.941], [8.822, 3.983, 1.817], [2.453, 0.259, 6.807], [8.542, 7.798, 7.385], [7.197, 5.876, 0.341], [3.804, 6.947, 9.145], [5.593, 8.062, 0.298], [7.498, 5.486, 5.91], [9.124, 8.709, 10.264], [8.369, 0.792, 1.331], [5.706, 1.539, 5.094], [0.832, 2.731, 8.859], [2.541, 3.032, 4.154], [4.748, 3.751, 6.028], [5.028, 6.799, 6.104], [0.945, 4.257, 2.239], [3.43, 0.553, 3.239], [0.593, 10.035, 5.026], [3.32, 1.423, 9.276], [2.119, 4.545, 6.54], [1.24, 7.748, 9.966], [5.391, 6.021, 2.129]], "Si": [[4.987, 7.994, 9.104], [9.94, 5.034, 2.5], [6.531, 0.986, 1.358], [1.423, 9.515, 6.268], [6.344, 6.969, 1.194], [3.867, 6.371, 2.654], [5.67, 2.491, 6.374], [3.4, 0.758, 1.665]], "Ta": [[7.229, 3.985, 0.376], [9.944, 7.818, 8.618], [8.579, 3.993, 5.394], [6.914, 7.181, 6.486], [3.84, 7.77, 5.081], [1.049, 4.406, 8.022]]}}, "run_times": ["a learned potential's quench at 7 K/ps in LAMMPS, 4 melts to a run, 4 runs (400 to 403 atoms): 3,560 to 3,664 s each on 4 vCPUs (AMD EPYC).", "a learned potential's quench of 6 small cells in LAMMPS (80 atoms): 194 s on 4 vCPUs (AMD EPYC).", "r²SCAN relaxation, 6 runs (80 atoms): 19 to 188 s each on 16 vCPUs (AMD EPYC, Intel Xeon).", "r²SCAN single point, 6 runs (80 atoms): 8 to 23 s each on 16 vCPUs (Intel Xeon).", "HSE06 single point, 6 runs (80 atoms): 17 to 35 s each on 16 vCPUs (AMD EPYC, Intel Xeon)."]}